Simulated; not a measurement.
{"title": "Ordered monolayers of R–SH (R = biphenyl-4-yl) on bare Mo(110)", "method": "Plane-wave PAW DFT in VASP 6.6.1, at 0 K with no vibrations. rev-vdW-DF2 relaxed the structures, and r²SCAN+rVV10, optB88-vdW and BEEF-vdW are single points on those. The three vdW-DFs use VASP's recommended PAW datasets at 500 eV, and r²SCAN+rVV10 harder ones at 600 eV. The single points have real-space projectors, a dipole correction and on a metal a finer mesh of k-points than the relaxations. Smearing is Gaussian, of 0.15 eV on a metal and otherwise 0.03, and energies are extrapolated to none. At each density, rigid molecules with extended chains were packed from random starts, the learned potential PET-MAD-S with D3 relaxed and varied the best of those, and DFT relaxed the lowest few. The free molecule is the lowest of up to four conformers, with its chain extended.", "known_errors": "This kind of calculation missed our marks against measured monolayers, each of which was compared at its measured density, or else at the one with the lowest energy per molecule. For 33 layers the change of work function was off by 0.5 to 0.6 eV (69 to 87%, by the functional), mostly too negative, which is about as poor as guessing one value. Only 8 of those were measured from a clean face, and there rev-vdW-DF2 was off by 0.4 eV (56%). The tilts of 22 were off by 23° (109%), mostly too large. The thicknesses of 13 were off by 18%, and the densities of 18 by 19%, both mostly too small. The energies are unchecked. A second, harder search of 55 random layers found a packing over 0.1 eV lower for 3 of them, by up to 0.3 eV (16%). It moved their changes of work function, which depend strongly on the packing, by about 0.14 eV (12%) on average, and by up to 1.6 eV. Finer k-points moved 16 layers' energies by at most 0.02 eV (0.3% on average). The layer is a perfect crystal with at most three molecules in its cell, on a flat face. So small a cell can space the heads unevenly, which overstates a layer's crowding. A real layer has disordered chains, domains and pinholes, and may rebuild the face, as thiolates do on Cu, Ag and Au by binding adatoms. The search started from the stated form of the head, with acidic protons free to move, so another form may be lower. No barrier to forming the layer, or to its falling apart, was calculated. The energies leave out the entropy that a gas loses on binding, and any solvent, so they don't by themselves say which density forms. ", "face": {"name": "bare Mo(110)", "made": "The slab was cut from the bulk crystal, with 4 atomic layers. The lowest 2 are held at the bulk's places. It keeps the lattice constants of r²SCAN+rVV10, and was relaxed again in each layer's own cell."}, "molecule": {"formula": "C₁₂H₁₀S", "smiles": "Sc1ccc(cc1)c1ccccc1", "R": "biphenyl-4-yl"}, "equation": "R–SH → RS* + ½ H₂", "notation": "* marks what is on the face, and a negative energy is downhill from the clean face and the gas. A tilt is from the face's normal, and the thickness runs from the clean face's highest atom to each molecule's highest, both other than H, and is averaged over the cell's molecules. The change of work function is that of the vacuum level over the face, against that under the slab.", "layers": [{"molecules_per_nm²": 4.77, "area_per_molecule_Å²": 21.0, "molecules_in_the_cell": 2, "k_points": "5×8", "energy_of_the_equation_per_molecule_eV": {"rev-vdW-DF2": -3.19, "r²SCAN+rVV10": -3.4, "optB88-vdW": -3.4, "BEEF-vdW": -2.62}, "energy_per_area_in_rev-vdW-DF2_eV_per_nm²": -15.2, "change_of_work_function_eV": {"rev-vdW-DF2": -1.65, "r²SCAN+rVV10": -1.71, "optB88-vdW": -1.61, "BEEF-vdW": -1.49}, "work_function_of_the_clean_slab_eV": {"rev-vdW-DF2": 4.83, "r²SCAN+rVV10": 4.76, "optB88-vdW": 4.85, "BEEF-vdW": 4.79}, "tilt_of_each_tail_degrees": [16, 13], "thickness_Å": 10.5, "each_molecule's_bonds_to_the_face_Å": ["S–Mo 2.42, S–Mo 2.47, S–Mo 2.51", "S–Mo 2.43, S–Mo 2.44, S–Mo 2.44"], "packings_relaxed_with_the_potential": 78, "DFT's_other_packings_above_it_eV_per_molecule": [0.14, 0.16]}, {"molecules_per_nm²": 4.09, "area_per_molecule_Å²": 24.5, "molecules_in_the_cell": 2, "k_points": "4×9", "energy_of_the_equation_per_molecule_eV": {"rev-vdW-DF2": -3.1, "r²SCAN+rVV10": -3.33, "optB88-vdW": -3.29, "BEEF-vdW": -2.67}, "energy_per_area_in_rev-vdW-DF2_eV_per_nm²": -12.7, "change_of_work_function_eV": {"rev-vdW-DF2": -1.56, "r²SCAN+rVV10": -1.63, "optB88-vdW": -1.52, "BEEF-vdW": -1.39}, "work_function_of_the_clean_slab_eV": {"rev-vdW-DF2": 4.84, "r²SCAN+rVV10": 4.77, "optB88-vdW": 4.85, "BEEF-vdW": 4.8}, "tilt_of_each_tail_degrees": [27, 21], "thickness_Å": 9.9, "each_molecule's_bonds_to_the_face_Å": ["S–Mo 2.44, S–Mo 2.48, S–Mo 2.50", "S–Mo 2.40, S–Mo 2.43, S–Mo 2.55, S–Mo 3.00"], "packings_relaxed_with_the_potential": 74, "DFT's_other_packings_above_it_eV_per_molecule": [0.11, 0.14]}, {"molecules_per_nm²": 3.58, "area_per_molecule_Å²": 28.0, "molecules_in_the_cell": 1, "k_points": "8×8", "energy_of_the_equation_per_molecule_eV": {"rev-vdW-DF2": -3.22, "r²SCAN+rVV10": -3.42, "optB88-vdW": -3.41, "BEEF-vdW": -2.62}, "energy_per_area_in_rev-vdW-DF2_eV_per_nm²": -11.5, "change_of_work_function_eV": {"rev-vdW-DF2": -1.21, "r²SCAN+rVV10": -1.28, "optB88-vdW": -1.18, "BEEF-vdW": -1.06}, "work_function_of_the_clean_slab_eV": {"rev-vdW-DF2": 4.86, "r²SCAN+rVV10": 4.76, "optB88-vdW": 4.85, "BEEF-vdW": 4.79}, "tilt_of_each_tail_degrees": [42], "thickness_Å": 8.3, "each_molecule's_bonds_to_the_face_Å": ["S–Mo 2.45, S–Mo 2.46, S–Mo 2.57"], "packings_relaxed_with_the_potential": 64, "DFT's_other_packings_above_it_eV_per_molecule": [0.09]}], "between_the_densities": {"molecules_per_nm²_with_the_lowest_energy_per_molecule": {"rev-vdW-DF2": 3.58, "r²SCAN+rVV10": 3.58, "optB88-vdW": 3.58, "BEEF-vdW": 4.09}, "one_density_is_within_0.05_eV_of_the_lowest_in_every_method": false, "energy_of_each_added_molecule_eV": {"from 3.58 to 4.09 per nm²": {"rev-vdW-DF2": -2.3, "r²SCAN+rVV10": -2.7, "optB88-vdW": -2.5, "BEEF-vdW": -3.1}, "from 4.09 to 4.77 per nm²": {"rev-vdW-DF2": -3.7, "r²SCAN+rVV10": -3.8, "optB88-vdW": -4.1, "BEEF-vdW": -2.3}}, "note": "An added molecule's energy is a small difference between two layers, which magnifies their errors several times."}, "structure_of_one_layer": {"molecules_per_nm²": 4.77, "cell_Å": [[0.0, 7.701, 0.0], [-5.446, 0.0, 0.0], [0.0, 0.0, 36.0]], "atoms_Å": ["Mo -1.82 1.28 1.00 held", "Mo -0.91 2.57 3.22 held", "Mo 0.01 3.85 5.46", "Mo -4.51 5.09 7.64", "Mo -2.72 3.85 1.00 held", "Mo -1.82 5.13 3.22 held", "Mo -0.91 6.41 5.45", "Mo -0.02 0.05 7.65", "Mo -3.63 6.42 1.00 held", "Mo -2.72 0.00 3.22 held", "Mo -1.83 1.26 5.43", "Mo -0.95 2.60 7.62", "Mo -4.54 1.28 1.00 held", "Mo -3.63 2.57 3.22 held", "Mo -2.72 3.87 5.45", "Mo -1.89 5.18 7.68", "Mo 0.00 3.85 1.00 held", "Mo -4.54 5.13 3.22 held", "Mo -3.63 6.43 5.45", "Mo -2.65 -0.04 7.66", "Mo -0.91 6.42 1.00 held", "Mo 0.00 0.00 3.22 held", "Mo -4.55 1.29 5.47", "Mo -3.58 2.54 7.65", "S 1.45 8.55 9.46", "C 1.76 8.12 11.17", "C 2.89 7.39 11.57", "C 3.05 7.07 12.92", "C 2.11 7.45 13.90", "C 1.00 8.19 13.46", "C 0.82 8.52 12.12", "C 2.27 7.09 15.33", "C 1.32 7.47 16.29", "C 1.46 7.12 17.63", "C 2.56 6.37 18.06", "C 3.52 5.99 17.12", "C 3.38 6.35 15.78", "H 3.63 7.08 10.82", "H 3.94 6.49 13.19", "H 0.23 8.51 14.17", "H -0.07 9.08 11.81", "H 0.44 8.06 16.01", "H 0.69 7.43 18.35", "H 2.67 6.10 19.11", "H 4.39 5.41 17.43", "H 4.16 6.03 15.08", "S -0.48 4.19 9.40", "C -0.60 4.11 11.18", "C 0.46 4.59 11.96", "C 0.47 4.34 13.33", "C -0.56 3.61 13.96", "C -1.64 3.19 13.15", "C -1.67 3.43 11.78", "C -0.48 3.25 15.40", "C -1.48 2.48 16.02", "C -1.41 2.14 17.37", "C -0.33 2.55 18.14", "C 0.68 3.31 17.55", "C 0.61 3.66 16.20", "H 1.28 5.13 11.49", "H 1.32 4.71 13.90", "H -2.48 2.64 13.58", "H -2.49 3.06 11.17", "H -2.35 2.13 15.45", "H -2.20 1.53 17.80", "H -0.27 2.29 19.20", "H 1.54 3.65 18.13", "H 1.42 4.26 15.78"]}, "run_times": ["rev-vdW-DF2 relaxation of a molecule in VASP, with the learned potential PET-MAD-S choosing the steps (23 atoms): 359 s on 32 vCPUs (AMD EPYC).", "single points of a molecule in VASP, in rev-vdW-DF2, optB88-vdW, BEEF-vdW (23 atoms): 350 s on 32 vCPUs (AMD EPYC).", "single points of a molecule in VASP, in r²SCAN+rVV10 (23 atoms): 216 s on 32 vCPUs (Intel Xeon).", "rev-vdW-DF2 relaxation of a molecule in VASP, with the learned potential PET-MAD-S choosing the steps (2 atoms): 160 s on 8 vCPUs (AMD EPYC).", "single points of a molecule in VASP, in rev-vdW-DF2, optB88-vdW, BEEF-vdW (2 atoms): 206 s on 8 vCPUs (AMD EPYC).", "single points of a molecule in VASP, in r²SCAN+rVV10 (2 atoms): 183 s on 8 vCPUs (AMD EPYC).", "search over packings with the learned potential PET-MAD-S and D3, 2 runs (68 to 72 atoms): 404 to 409 s each on 32 vCPUs (AMD EPYC).", "rev-vdW-DF2 relaxation in VASP, with the learned potential PET-MAD-S choosing the steps, 6 runs (68 to 72 atoms): 1,270 to 9,518 s each on 32 vCPUs (AMD EPYC).", "rev-vdW-DF2 relaxation in VASP, with the learned potential PET-MAD-S choosing the steps, 13 runs (16 to 38 atoms): 846 to 3,327 s each on 16 vCPUs (AMD EPYC, Intel Xeon).", "single points in VASP, in rev-vdW-DF2, optB88-vdW, BEEF-vdW, 4 runs (68 to 72 atoms): 2,404 to 3,768 s each on 32 vCPUs (AMD EPYC).", "single points in VASP, in rev-vdW-DF2, optB88-vdW, BEEF-vdW, 8 runs (16 to 38 atoms): 1,659 to 5,323 s each on 16 vCPUs (AMD EPYC, Intel Xeon).", "single points in VASP, in r²SCAN+rVV10, 6 runs (16 to 72 atoms): 2,189 to 5,561 s each on 32 vCPUs (AMD EPYC).", "single points in VASP, in rev-vdW-DF2, with spin, 2 runs (68 to 72 atoms): 516 to 1,029 s each on 32 vCPUs (AMD EPYC).", "search over packings with the learned potential PET-MAD-S and D3 (38 atoms): 131 s on 16 vCPUs (Intel Xeon).", "single points in VASP, in rev-vdW-DF2, with spin (38 atoms): 1,016 s on 16 vCPUs (AMD EPYC)."]}